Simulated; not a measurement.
{"formula": "Sr6Ir(CN2)2N3", "space_group": "P2_12_12", "property": "Bader charges", "method": {"name": "r²SCAN, with Bader's analysis of the density", "program": "our DFT code", "known_error": "In our tests on over 100 crystals, our DFT code's and VASP's mean charges of an element differed by 0.01 e in the median, and by about 0.3 e at most, in perchlorates, where our DFT code's match a calculation with all the electrons."}, "notes": ["Sites are numbered by element in the order of the structure's list, and are given only where an element's atoms differ by 0.05 e or more.", "A Bader charge is not an oxidation state: in a salt it's usually smaller, and in an alloy it also counts how the atoms share the space.", "Our own script averages the atoms' charges, and gives any maximum of the density on a bond between two like atoms of a non-metal or metalloid to those atoms.", "The values leave out spin–orbit coupling.", "The remaining notes are on the crystal's structure and ground state.", "With spin–orbit coupling a gap in r²SCAN is usually too narrow, so it needn't be nearer the real one than the gap without.", "The magnetic orders were compared without spin–orbit coupling, which is strong on Ir, and can change which is lowest.", "r²SCAN can choose the wrong magnetic order, or give one to a crystal that really has none."], "caution": "The crystal's structure or ground state is in some doubt; see the notes after the results.", "structure": {"cell": {"a": 9.947, "b": 14.644, "c": 3.866}, "sites": [["Sr", "4c", 0.0698, 0.3898, 0.4423], ["Sr", "4c", 0.0938, 0.836, 0.9918], ["Sr", "4c", 0.2444, 0.5591, 0.9437], ["Ir", "2a", 0, 0, 0.5196], ["C", "4c", 0.2287, 0.2212, 0.6825], ["N", "2b", 0, 0.5, 0.9366], ["N", "4c", 0.1348, 0.2483, 0.8619], ["N", "4c", 0.1691, 0.6948, 0.4689], ["N", "4c", 0.1772, 0.9444, 0.5266]], "relaxed_in": "r²SCAN", "starting_structure": "a guess, made by putting other elements into another crystal's structure, and relaxing or resizing it with learned potentials"}, "values": {"mean_charges_e": {"Sr": 1.48, "Ir": -0.32, "C": 1.58, "N": -1.67}, "charges_of_unlike_sites_e": {"Sr1": 1.48, "Sr2": 1.51, "Sr3": 1.46, "N1": -2.0, "N2": -1.62, "N3": -1.64, "N4": -1.6}, "mean_basin_volumes_Å3": {"Sr": 18.3, "Ir": 29.0, "C": 6.3, "N": 18.6}}, "ground_state": {"method": "r²SCAN", "program": "our DFT code", "energy_above_hull_meV_per_atom": 0, "magnetic_order": "antiferromagnetic"}, "notes_on_the_results": {"notes": ["The remaining notes are on the crystal's structure and ground state.", "The ground state's band edges weren't searched for again with spin–orbit coupling, so its gap with that may be too wide.", "Without a U, the gap in r²SCAN of a compound with moments on an open d shell can be several times too narrow."]}, "run_times": {"this_property": ["Our DFT code, r²SCAN single point with Bader charges (64 atoms, 36 k-points, spin-polarised): 2.0 min on 16 vCPUs (AMD EPYC)."]}}